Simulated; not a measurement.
{"series": "Thermal ALD on TiSi(210) with SiH4", "what_changes": "the metal's precursor", "about": "These values are gathered from the members' own records, and the series may have further members that aren't given here. A pair of members is compared in the methods that have both. The methods disagree on it if two put it in opposite orders, each by more than any stated margin, and it's otherwise too close to tell if one is within that margin. Signs are counted likewise. A percentage is null where the mean size is within the margin. Agreement between methods doesn't show that they're right.", "quantities": [{"quantity": "the lowest temperature at which the precursor by itself goes on depositing its metal, or a carbide, nitride, oxide or phosphide of it, in K", "methods_and_checks": ["Our own mean-field simulations of thermal ALD on one face of the film, every 25 °C from 50 to 650 °C, with rate constants from plane-wave DFT: rev-vdW-DF2's structures and vibrations, and each functional's single points. Doses are 10 Pa of the precursor for 2 s and 100 Pa of each co-reactant for 10 s. optB88-vdW is close kin to rev-vdW-DF2, and RPBE has no dispersion, which can give a molecule a false barrier to landing. The model has only the film's own surface and buries free carbon only where a quantity says so, so it can miss the decomposition that ends a real window. It assumes that by-products never return, so that an uphill cycle can run, that a dose of Si or B limits itself, and that just one layer of a compound film can react in a cycle, and mixes freely. It also assumes that H and a co-reactant's own species don't crowd the precursor's, though in DFT's layers they do. Many windows rest on that, so a note gives rev-vdW-DF2's value with shared crowding where it differs. Each cycle has its own list of steps, whose choice can change a carbon-bearing precursor's growth hundreds of times, and decide whether there is any. A full layer can jam, since a step's products need their whole size in it, which can give a false lack of growth. Growth can be very sensitive to those sizes: making one residue 7% smaller cut one cycle's a hundredfold, and giving fragments that differ only in H their own sizes, in place of one, moved some onsets by over 200 K, in several functionals alike. Growth counts as the film's where it's near its composition, the precursor doesn't go on depositing with its residues, and no one foreign solid stays favoured, with over one atom a nm² of its foreign elements on the face, through all the doses (in unlimited growth, the precursor's) of the last cycle, or of most of the last ones where they swing. One usually is after some dose, so a real film may be impure. Growth doesn't count as self-limited where a longer dose of the precursor, or of a co-reactant with Al or Zn, was found to raise the deposit steeply, to several layers. All four functionals put every checked deposition from a halide, a carbonyl or RuO4 too far uphill, by about half of its enthalpy's mean size, so a lack of growth, or etching, may be false even where they agree. This model missed our pass mark against published processes (70% of each outcome right, and temperatures within 50 K, better than guessing their median and 75% in order). So did an earlier version, whose cases guided its changes. It ran at its own doses, on flat faces, and is fitted to no case, but wasn't built blind to any. Growth counted, self-limited or not, at any temperature that the paper tried, unless one foreign solid stayed favoured. The figures are rev-vdW-DF2's. Its new cases are too few for a pass. Of 6 processes that grew the metal, it grew it in 3, but all of those are just old cases with one more dose. In 6 that grew an oxide or a nitride, it grew no metal, but nothing else either. For 7 precursors, its temperatures of decomposition were a mean 219 K from the published ones (42% of the absolute temperature; +162 K with its sign), or 120 K (23%; +40 K) if their carbon can become graphite, against 85 K for guessing their median. Many of the published ones are only upper bounds, and one is disputed. On the old cases, which are no test of the changes, it grew the metal in 19 of the 24 that did (RPBE in 4, and rev-vdW-DF2 in 2 if every adsorbate crowds every other), and wrongly in 3 of the 11 that didn't. It was off by 78 K (16%; +58 K) in 18 lowest reported temperatures of growth, against 47 K for guessing, and by 267 K (50%; +255 K) in 8 of decomposition, or 126 K (24%; +37 K) with graphite, against 86 K. Temperatures outside 50 to 650 °C count as those ends, and without graphite 9 of the 15 precursors didn't decompose below 650 °C. Most of the processes that grew the metal burn the ligands of Ru, Rh or Ir, and none confirms the model's growth from a chloride, or of a silicide or an aluminide. The model also missed our pass mark on published processes for Co, Cu, Ni, Pt, W and four nitrides, with no silicide or aluminide among them. They were listed beforehand, but the model was then changed after runs on closely related cycles, and a few weren't calculated. In rev-vdW-DF2 it grew the metal in 13 of 15 that did (7 if every adsorbate crowds every other, and 4 in RPBE), though two of those were only a Cu precursor's own decomposition. The count stayed at 13 until more of nitrogen's steps were added, which made it 14, but that came after these results had been seen, so the gain is no test. It grew the metal in just 2 of 12 more that had been set aside as poorer tests. It grew a conducting nitride in 2 of 10 that did, and only from 450 °C. Of 28 that gave an oxide, another nitride or nothing, it wrongly grew the conductor in 11 (4 with that crowding), and nothing in 14. With O₂ or O₃ as the only co-reactant, all 12 processes of Co, Cu, Ni and W really gave oxides, but it gave the metal in 7. It was off by a mean 122 K (23% of the absolute temperature; +89 K with its sign) in 11 lowest reported temperatures of growth, most of all on the nitrides, against 79 K for guessing their median. In 11 temperatures of decomposition, many only bounds and none on Cu or Ni, it was off by 264 K (51%; +264 K), or 135 K (26%; +84 K) with graphite, against 66 K. Those figures count as 650 °C the 2 that didn't grow below that, and the 7 that didn't decompose (1 with graphite)."], "members": [{"member": "Ti(C6H6)2", "note": "No temperature can be given in rev-vdW-DF2, r²SCAN+rVV10, optB88-vdW and RPBE. The precursor's carbon has no sink in the model's main runs, so any that stays shuts the face, and limits the growth by assumption. A lack of deposition by the precursor alone, or a window's upper end, is therefore no sign that it's stable. In the other limit, if its carbon can also become graphite with no barrier, which may be too easy, the precursor alone first goes on depositing at 425 °C in rev-vdW-DF2. Only bare C atoms and chains become graphite, so any other fragments can jam the face, and delay that by over 100 K."}, {"member": "Ti(CH3)2Cp2", "note": "No temperature can be given in rev-vdW-DF2, r²SCAN+rVV10 and RPBE. With shared crowding, 723 K. Any metal from the precursor by itself grows at this compound face's rates, though it would soon cover the face, so such growth may be false. The precursor's carbon has no sink in the model's main runs, so any that stays shuts the face, and limits the growth by assumption. A lack of deposition by the precursor alone, or a window's upper end, is therefore no sign that it's stable. In the other limit, if its carbon can also become graphite with no barrier, which may be too easy, the precursor alone first goes on depositing at 325 °C in rev-vdW-DF2. Only bare C atoms and chains become graphite, so any other fragments can jam the face, and delay that by over 100 K.", "optB88-vdW": 873.0}, {"member": "Ti(N(CH3)2)3Cp", "note": "No temperature can be given in rev-vdW-DF2, r²SCAN+rVV10, optB88-vdW and RPBE. The precursor's carbon has no sink in the model's main runs, so any that stays shuts the face, and limits the growth by assumption. A lack of deposition by the precursor alone, or a window's upper end, is therefore no sign that it's stable. In the other limit, if its carbon can also become graphite with no barrier, which may be too easy, the precursor alone first goes on depositing at 400 °C in rev-vdW-DF2. Only bare C atoms and chains become graphite, so any other fragments can jam the face, and delay that by over 100 K."}, {"member": "Ti(N(CH3)2)4", "note": "No temperature can be given in RPBE. With shared crowding, 498 K. Any metal from the precursor by itself grows at this compound face's rates, though it would soon cover the face, so such growth may be false. The precursor's carbon has no sink in the model's main runs, so any that stays shuts the face, and limits the growth by assumption. A lack of deposition by the precursor alone, or a window's upper end, is therefore no sign that it's stable. In the other limit, if its carbon can also become graphite with no barrier, which may be too easy, the precursor alone first goes on depositing at 200 °C in rev-vdW-DF2. Only bare C atoms and chains become graphite, so any other fragments can jam the face, and delay that by over 100 K.", "rev-vdW-DF2": 548.0, "r²SCAN+rVV10": 598.0, "optB88-vdW": 548.0}, {"member": "TiBr4", "note": "None up to 923 K in rev-vdW-DF2, r²SCAN+rVV10, optB88-vdW and RPBE."}, {"member": "TiCl4", "note": "None up to 923 K in rev-vdW-DF2, r²SCAN+rVV10, optB88-vdW and RPBE."}, {"member": "TiCpCl3", "note": "No temperature can be given in rev-vdW-DF2, r²SCAN+rVV10, optB88-vdW and RPBE. With shared crowding, 848 K. The precursor's carbon has no sink in the model's main runs, so any that stays shuts the face, and limits the growth by assumption. A lack of deposition by the precursor alone, or a window's upper end, is therefore no sign that it's stable. In the other limit, if its carbon can also become graphite with no barrier, which may be too easy, the precursor alone first goes on depositing at 350 °C in rev-vdW-DF2. Only bare C atoms and chains become graphite, so any other fragments can jam the face, and delay that by over 100 K."}, {"member": "TiI4", "note": "None up to 923 K in rev-vdW-DF2, r²SCAN+rVV10, optB88-vdW and RPBE."}]}, {"quantity": "the lowest temperature at which one dose of the precursor by itself leaves a C atom a nm² in broken ligands, in K", "methods_and_checks": ["Our own mean-field simulations of thermal ALD on one face of the film, every 25 °C from 50 to 650 °C, with rate constants from plane-wave DFT: rev-vdW-DF2's structures and vibrations, and each functional's single points. Doses are 10 Pa of the precursor for 2 s and 100 Pa of each co-reactant for 10 s. optB88-vdW is close kin to rev-vdW-DF2, and RPBE has no dispersion, which can give a molecule a false barrier to landing. The model has only the film's own surface and buries free carbon only where a quantity says so, so it can miss the decomposition that ends a real window. It assumes that by-products never return, so that an uphill cycle can run, that a dose of Si or B limits itself, and that just one layer of a compound film can react in a cycle, and mixes freely. It also assumes that H and a co-reactant's own species don't crowd the precursor's, though in DFT's layers they do. Many windows rest on that, so a note gives rev-vdW-DF2's value with shared crowding where it differs. Each cycle has its own list of steps, whose choice can change a carbon-bearing precursor's growth hundreds of times, and decide whether there is any. A full layer can jam, since a step's products need their whole size in it, which can give a false lack of growth. Growth can be very sensitive to those sizes: making one residue 7% smaller cut one cycle's a hundredfold, and giving fragments that differ only in H their own sizes, in place of one, moved some onsets by over 200 K, in several functionals alike. Growth counts as the film's where it's near its composition, the precursor doesn't go on depositing with its residues, and no one foreign solid stays favoured, with over one atom a nm² of its foreign elements on the face, through all the doses (in unlimited growth, the precursor's) of the last cycle, or of most of the last ones where they swing. One usually is after some dose, so a real film may be impure. Growth doesn't count as self-limited where a longer dose of the precursor, or of a co-reactant with Al or Zn, was found to raise the deposit steeply, to several layers. All four functionals put every checked deposition from a halide, a carbonyl or RuO4 too far uphill, by about half of its enthalpy's mean size, so a lack of growth, or etching, may be false even where they agree. This model missed our pass mark against published processes (70% of each outcome right, and temperatures within 50 K, better than guessing their median and 75% in order). So did an earlier version, whose cases guided its changes. It ran at its own doses, on flat faces, and is fitted to no case, but wasn't built blind to any. Growth counted, self-limited or not, at any temperature that the paper tried, unless one foreign solid stayed favoured. The figures are rev-vdW-DF2's. Its new cases are too few for a pass. Of 6 processes that grew the metal, it grew it in 3, but all of those are just old cases with one more dose. In 6 that grew an oxide or a nitride, it grew no metal, but nothing else either. For 7 precursors, its temperatures of decomposition were a mean 219 K from the published ones (42% of the absolute temperature; +162 K with its sign), or 120 K (23%; +40 K) if their carbon can become graphite, against 85 K for guessing their median. Many of the published ones are only upper bounds, and one is disputed. On the old cases, which are no test of the changes, it grew the metal in 19 of the 24 that did (RPBE in 4, and rev-vdW-DF2 in 2 if every adsorbate crowds every other), and wrongly in 3 of the 11 that didn't. It was off by 78 K (16%; +58 K) in 18 lowest reported temperatures of growth, against 47 K for guessing, and by 267 K (50%; +255 K) in 8 of decomposition, or 126 K (24%; +37 K) with graphite, against 86 K. Temperatures outside 50 to 650 °C count as those ends, and without graphite 9 of the 15 precursors didn't decompose below 650 °C. Most of the processes that grew the metal burn the ligands of Ru, Rh or Ir, and none confirms the model's growth from a chloride, or of a silicide or an aluminide. The model also missed our pass mark on published processes for Co, Cu, Ni, Pt, W and four nitrides, with no silicide or aluminide among them. They were listed beforehand, but the model was then changed after runs on closely related cycles, and a few weren't calculated. In rev-vdW-DF2 it grew the metal in 13 of 15 that did (7 if every adsorbate crowds every other, and 4 in RPBE), though two of those were only a Cu precursor's own decomposition. The count stayed at 13 until more of nitrogen's steps were added, which made it 14, but that came after these results had been seen, so the gain is no test. It grew the metal in just 2 of 12 more that had been set aside as poorer tests. It grew a conducting nitride in 2 of 10 that did, and only from 450 °C. Of 28 that gave an oxide, another nitride or nothing, it wrongly grew the conductor in 11 (4 with that crowding), and nothing in 14. With O₂ or O₃ as the only co-reactant, all 12 processes of Co, Cu, Ni and W really gave oxides, but it gave the metal in 7. It was off by a mean 122 K (23% of the absolute temperature; +89 K with its sign) in 11 lowest reported temperatures of growth, most of all on the nitrides, against 79 K for guessing their median. In 11 temperatures of decomposition, many only bounds and none on Cu or Ni, it was off by 264 K (51%; +264 K), or 135 K (26%; +84 K) with graphite, against 66 K. Those figures count as 650 °C the 2 that didn't grow below that, and the 7 that didn't decompose (1 with graphite)."], "members": [{"member": "Ti(C6H6)2", "note": "None up to 923 K in RPBE. Perhaps lower in rev-vdW-DF2, r²SCAN+rVV10 and optB88-vdW. The precursor's carbon has no sink in the model's main runs, so any that stays shuts the face, and limits the growth by assumption. A lack of deposition by the precursor alone, or a window's upper end, is therefore no sign that it's stable. In the other limit, if its carbon can also become graphite with no barrier, which may be too easy, the precursor alone first goes on depositing at 425 °C in rev-vdW-DF2. Only bare C atoms and chains become graphite, so any other fragments can jam the face, and delay that by over 100 K.", "rev-vdW-DF2": 323.0, "r²SCAN+rVV10": 323.0, "optB88-vdW": 323.0}, {"member": "Ti(CH3)2Cp2", "note": "None up to 923 K in RPBE. Perhaps lower in rev-vdW-DF2. With shared crowding, 373 K. Any metal from the precursor by itself grows at this compound face's rates, though it would soon cover the face, so such growth may be false. The precursor's carbon has no sink in the model's main runs, so any that stays shuts the face, and limits the growth by assumption. A lack of deposition by the precursor alone, or a window's upper end, is therefore no sign that it's stable. In the other limit, if its carbon can also become graphite with no barrier, which may be too easy, the precursor alone first goes on depositing at 325 °C in rev-vdW-DF2. Only bare C atoms and chains become graphite, so any other fragments can jam the face, and delay that by over 100 K.", "rev-vdW-DF2": 323.0, "r²SCAN+rVV10": 373.0, "optB88-vdW": 348.0}, {"member": "Ti(N(CH3)2)3Cp", "note": "None up to 923 K in RPBE. Perhaps lower in rev-vdW-DF2, r²SCAN+rVV10 and optB88-vdW. The precursor's carbon has no sink in the model's main runs, so any that stays shuts the face, and limits the growth by assumption. A lack of deposition by the precursor alone, or a window's upper end, is therefore no sign that it's stable. In the other limit, if its carbon can also become graphite with no barrier, which may be too easy, the precursor alone first goes on depositing at 400 °C in rev-vdW-DF2. Only bare C atoms and chains become graphite, so any other fragments can jam the face, and delay that by over 100 K.", "rev-vdW-DF2": 323.0, "r²SCAN+rVV10": 323.0, "optB88-vdW": 323.0}, {"member": "Ti(N(CH3)2)4", "note": "None up to 923 K in RPBE. Perhaps lower in rev-vdW-DF2 and optB88-vdW. With shared crowding, 398 K. Any metal from the precursor by itself grows at this compound face's rates, though it would soon cover the face, so such growth may be false. The precursor's carbon has no sink in the model's main runs, so any that stays shuts the face, and limits the growth by assumption. A lack of deposition by the precursor alone, or a window's upper end, is therefore no sign that it's stable. In the other limit, if its carbon can also become graphite with no barrier, which may be too easy, the precursor alone first goes on depositing at 200 °C in rev-vdW-DF2. Only bare C atoms and chains become graphite, so any other fragments can jam the face, and delay that by over 100 K.", "rev-vdW-DF2": 323.0, "r²SCAN+rVV10": 398.0, "optB88-vdW": 323.0}, {"member": "TiCpCl3", "note": "With shared crowding, 448 K. The precursor's carbon has no sink in the model's main runs, so any that stays shuts the face, and limits the growth by assumption. A lack of deposition by the precursor alone, or a window's upper end, is therefore no sign that it's stable. In the other limit, if its carbon can also become graphite with no barrier, which may be too easy, the precursor alone first goes on depositing at 350 °C in rev-vdW-DF2. Only bare C atoms and chains become graphite, so any other fragments can jam the face, and delay that by over 100 K.", "rev-vdW-DF2": 473.0, "r²SCAN+rVV10": 448.0, "optB88-vdW": 473.0, "RPBE": 748.0}], "agreement": {"margin": 25.0, "all methods but RPBE": {"on_each_member's_sign": {"agree": 5, "disagree": 0}, "on_each_pair's_order": {"agree": 4, "disagree": 0, "too_close_to_tell": 6}}, "all methods": {"on_each_member's_sign": {"agree": 5, "disagree": 0}, "on_each_pair's_order": {"agree": 4, "disagree": 0, "too_close_to_tell": 6}}, "r²SCAN+rVV10 against rev-vdW-DF2": {"on_each_member's_sign": {"agree": 5, "disagree": 0}, "on_each_pair's_order": {"agree": 4, "disagree": 0, "too_close_to_tell": 6}, "mean_difference": 20.0, "mean_absolute_difference_as_percent_of_the_mean_size": 8.5, "mean_absolute_difference_in_changes_between_members_as_percent_of_their_mean_size": 83.3}, "optB88-vdW against rev-vdW-DF2": {"on_each_member's_sign": {"agree": 5, "disagree": 0}, "on_each_pair's_order": {"agree": 4, "disagree": 0, "too_close_to_tell": 6}, "mean_difference": 5.0, "mean_absolute_difference_as_percent_of_the_mean_size": 1.4, "mean_absolute_difference_in_changes_between_members_as_percent_of_their_mean_size": 16.7}}}, {"quantity": "the lowest temperature at which the precursor by itself goes on depositing if its carbon can also become graphite with no barrier, in K", "methods_and_checks": ["Our own mean-field simulations of thermal ALD on one face of the film, every 25 °C from 50 to 650 °C, with rate constants from plane-wave DFT: rev-vdW-DF2's structures and vibrations, and each functional's single points. Doses are 10 Pa of the precursor for 2 s and 100 Pa of each co-reactant for 10 s. optB88-vdW is close kin to rev-vdW-DF2, and RPBE has no dispersion, which can give a molecule a false barrier to landing. The model has only the film's own surface and buries free carbon only where a quantity says so, so it can miss the decomposition that ends a real window. It assumes that by-products never return, so that an uphill cycle can run, that a dose of Si or B limits itself, and that just one layer of a compound film can react in a cycle, and mixes freely. It also assumes that H and a co-reactant's own species don't crowd the precursor's, though in DFT's layers they do. Many windows rest on that, so a note gives rev-vdW-DF2's value with shared crowding where it differs. Each cycle has its own list of steps, whose choice can change a carbon-bearing precursor's growth hundreds of times, and decide whether there is any. A full layer can jam, since a step's products need their whole size in it, which can give a false lack of growth. Growth can be very sensitive to those sizes: making one residue 7% smaller cut one cycle's a hundredfold, and giving fragments that differ only in H their own sizes, in place of one, moved some onsets by over 200 K, in several functionals alike. Growth counts as the film's where it's near its composition, the precursor doesn't go on depositing with its residues, and no one foreign solid stays favoured, with over one atom a nm² of its foreign elements on the face, through all the doses (in unlimited growth, the precursor's) of the last cycle, or of most of the last ones where they swing. One usually is after some dose, so a real film may be impure. Growth doesn't count as self-limited where a longer dose of the precursor, or of a co-reactant with Al or Zn, was found to raise the deposit steeply, to several layers. All four functionals put every checked deposition from a halide, a carbonyl or RuO4 too far uphill, by about half of its enthalpy's mean size, so a lack of growth, or etching, may be false even where they agree. This model missed our pass mark against published processes (70% of each outcome right, and temperatures within 50 K, better than guessing their median and 75% in order). So did an earlier version, whose cases guided its changes. It ran at its own doses, on flat faces, and is fitted to no case, but wasn't built blind to any. Growth counted, self-limited or not, at any temperature that the paper tried, unless one foreign solid stayed favoured. The figures are rev-vdW-DF2's. Its new cases are too few for a pass. Of 6 processes that grew the metal, it grew it in 3, but all of those are just old cases with one more dose. In 6 that grew an oxide or a nitride, it grew no metal, but nothing else either. For 7 precursors, its temperatures of decomposition were a mean 219 K from the published ones (42% of the absolute temperature; +162 K with its sign), or 120 K (23%; +40 K) if their carbon can become graphite, against 85 K for guessing their median. Many of the published ones are only upper bounds, and one is disputed. On the old cases, which are no test of the changes, it grew the metal in 19 of the 24 that did (RPBE in 4, and rev-vdW-DF2 in 2 if every adsorbate crowds every other), and wrongly in 3 of the 11 that didn't. It was off by 78 K (16%; +58 K) in 18 lowest reported temperatures of growth, against 47 K for guessing, and by 267 K (50%; +255 K) in 8 of decomposition, or 126 K (24%; +37 K) with graphite, against 86 K. Temperatures outside 50 to 650 °C count as those ends, and without graphite 9 of the 15 precursors didn't decompose below 650 °C. Most of the processes that grew the metal burn the ligands of Ru, Rh or Ir, and none confirms the model's growth from a chloride, or of a silicide or an aluminide. The model also missed our pass mark on published processes for Co, Cu, Ni, Pt, W and four nitrides, with no silicide or aluminide among them. They were listed beforehand, but the model was then changed after runs on closely related cycles, and a few weren't calculated. In rev-vdW-DF2 it grew the metal in 13 of 15 that did (7 if every adsorbate crowds every other, and 4 in RPBE), though two of those were only a Cu precursor's own decomposition. The count stayed at 13 until more of nitrogen's steps were added, which made it 14, but that came after these results had been seen, so the gain is no test. It grew the metal in just 2 of 12 more that had been set aside as poorer tests. It grew a conducting nitride in 2 of 10 that did, and only from 450 °C. Of 28 that gave an oxide, another nitride or nothing, it wrongly grew the conductor in 11 (4 with that crowding), and nothing in 14. With O₂ or O₃ as the only co-reactant, all 12 processes of Co, Cu, Ni and W really gave oxides, but it gave the metal in 7. It was off by a mean 122 K (23% of the absolute temperature; +89 K with its sign) in 11 lowest reported temperatures of growth, most of all on the nitrides, against 79 K for guessing their median. In 11 temperatures of decomposition, many only bounds and none on Cu or Ni, it was off by 264 K (51%; +264 K), or 135 K (26%; +84 K) with graphite, against 66 K. Those figures count as 650 °C the 2 that didn't grow below that, and the 7 that didn't decompose (1 with graphite)."], "members": [{"member": "Ti(C6H6)2", "note": "No temperature can be given in RPBE. The precursor's carbon has no sink in the model's main runs, so any that stays shuts the face, and limits the growth by assumption. A lack of deposition by the precursor alone, or a window's upper end, is therefore no sign that it's stable. In the other limit, if its carbon can also become graphite with no barrier, which may be too easy, the precursor alone first goes on depositing at 425 °C in rev-vdW-DF2. Only bare C atoms and chains become graphite, so any other fragments can jam the face, and delay that by over 100 K.", "rev-vdW-DF2": 698.0, "r²SCAN+rVV10": 698.0, "optB88-vdW": 648.0}, {"member": "Ti(CH3)2Cp2", "note": "No temperature can be given in RPBE. Any metal from the precursor by itself grows at this compound face's rates, though it would soon cover the face, so such growth may be false. The precursor's carbon has no sink in the model's main runs, so any that stays shuts the face, and limits the growth by assumption. A lack of deposition by the precursor alone, or a window's upper end, is therefore no sign that it's stable. In the other limit, if its carbon can also become graphite with no barrier, which may be too easy, the precursor alone first goes on depositing at 325 °C in rev-vdW-DF2. Only bare C atoms and chains become graphite, so any other fragments can jam the face, and delay that by over 100 K.", "rev-vdW-DF2": 598.0, "r²SCAN+rVV10": 623.0, "optB88-vdW": 598.0}, {"member": "Ti(N(CH3)2)3Cp", "note": "No temperature can be given in RPBE. With shared crowding, 648 K. The precursor's carbon has no sink in the model's main runs, so any that stays shuts the face, and limits the growth by assumption. A lack of deposition by the precursor alone, or a window's upper end, is therefore no sign that it's stable. In the other limit, if its carbon can also become graphite with no barrier, which may be too easy, the precursor alone first goes on depositing at 400 °C in rev-vdW-DF2. Only bare C atoms and chains become graphite, so any other fragments can jam the face, and delay that by over 100 K.", "rev-vdW-DF2": 673.0, "r²SCAN+rVV10": 873.0, "optB88-vdW": 548.0}, {"member": "Ti(N(CH3)2)4", "note": "No temperature can be given in RPBE. With shared crowding, 498 K. Any metal from the precursor by itself grows at this compound face's rates, though it would soon cover the face, so such growth may be false. The precursor's carbon has no sink in the model's main runs, so any that stays shuts the face, and limits the growth by assumption. A lack of deposition by the precursor alone, or a window's upper end, is therefore no sign that it's stable. In the other limit, if its carbon can also become graphite with no barrier, which may be too easy, the precursor alone first goes on depositing at 200 °C in rev-vdW-DF2. Only bare C atoms and chains become graphite, so any other fragments can jam the face, and delay that by over 100 K.", "rev-vdW-DF2": 473.0, "r²SCAN+rVV10": 523.0, "optB88-vdW": 498.0}, {"member": "TiCpCl3", "note": "The precursor's carbon has no sink in the model's main runs, so any that stays shuts the face, and limits the growth by assumption. A lack of deposition by the precursor alone, or a window's upper end, is therefore no sign that it's stable. In the other limit, if its carbon can also become graphite with no barrier, which may be too easy, the precursor alone first goes on depositing at 350 °C in rev-vdW-DF2. Only bare C atoms and chains become graphite, so any other fragments can jam the face, and delay that by over 100 K.", "rev-vdW-DF2": 623.0, "r²SCAN+rVV10": 648.0, "optB88-vdW": 623.0, "RPBE": 773.0}], "agreement": {"margin": 25.0, "all methods but RPBE": {"on_each_member's_sign": {"agree": 5, "disagree": 0}, "on_each_pair's_order": {"agree": 5, "disagree": 3, "too_close_to_tell": 2}}, "all methods": {"on_each_member's_sign": {"agree": 5, "disagree": 0}, "on_each_pair's_order": {"agree": 5, "disagree": 3, "too_close_to_tell": 2}}, "r²SCAN+rVV10 against rev-vdW-DF2": {"on_each_member's_sign": {"agree": 5, "disagree": 0}, "on_each_pair's_order": {"agree": 8, "disagree": 0, "too_close_to_tell": 2}, "mean_difference": 60.0, "mean_absolute_difference_as_percent_of_the_mean_size": 9.8, "mean_absolute_difference_in_changes_between_members_as_percent_of_their_mean_size": 81.0}, "optB88-vdW against rev-vdW-DF2": {"on_each_member's_sign": {"agree": 5, "disagree": 0}, "on_each_pair's_order": {"agree": 5, "disagree": 2, "too_close_to_tell": 3}, "mean_difference": -30.0, "mean_absolute_difference_as_percent_of_the_mean_size": 6.5, "mean_absolute_difference_in_changes_between_members_as_percent_of_their_mean_size": 66.7}}}, {"quantity": "the width of the film's window of self-limited growth up to 400 °C, in K (25 for each temperature in it)", "methods_and_checks": ["Our own mean-field simulations of thermal ALD on one face of the film, every 25 °C from 50 to 650 °C, with rate constants from plane-wave DFT: rev-vdW-DF2's structures and vibrations, and each functional's single points. Doses are 10 Pa of the precursor for 2 s and 100 Pa of each co-reactant for 10 s. optB88-vdW is close kin to rev-vdW-DF2, and RPBE has no dispersion, which can give a molecule a false barrier to landing. The model has only the film's own surface and buries free carbon only where a quantity says so, so it can miss the decomposition that ends a real window. It assumes that by-products never return, so that an uphill cycle can run, that a dose of Si or B limits itself, and that just one layer of a compound film can react in a cycle, and mixes freely. It also assumes that H and a co-reactant's own species don't crowd the precursor's, though in DFT's layers they do. Many windows rest on that, so a note gives rev-vdW-DF2's value with shared crowding where it differs. Each cycle has its own list of steps, whose choice can change a carbon-bearing precursor's growth hundreds of times, and decide whether there is any. A full layer can jam, since a step's products need their whole size in it, which can give a false lack of growth. Growth can be very sensitive to those sizes: making one residue 7% smaller cut one cycle's a hundredfold, and giving fragments that differ only in H their own sizes, in place of one, moved some onsets by over 200 K, in several functionals alike. Growth counts as the film's where it's near its composition, the precursor doesn't go on depositing with its residues, and no one foreign solid stays favoured, with over one atom a nm² of its foreign elements on the face, through all the doses (in unlimited growth, the precursor's) of the last cycle, or of most of the last ones where they swing. One usually is after some dose, so a real film may be impure. Growth doesn't count as self-limited where a longer dose of the precursor, or of a co-reactant with Al or Zn, was found to raise the deposit steeply, to several layers. All four functionals put every checked deposition from a halide, a carbonyl or RuO4 too far uphill, by about half of its enthalpy's mean size, so a lack of growth, or etching, may be false even where they agree. This model missed our pass mark against published processes (70% of each outcome right, and temperatures within 50 K, better than guessing their median and 75% in order). So did an earlier version, whose cases guided its changes. It ran at its own doses, on flat faces, and is fitted to no case, but wasn't built blind to any. Growth counted, self-limited or not, at any temperature that the paper tried, unless one foreign solid stayed favoured. The figures are rev-vdW-DF2's. Its new cases are too few for a pass. Of 6 processes that grew the metal, it grew it in 3, but all of those are just old cases with one more dose. In 6 that grew an oxide or a nitride, it grew no metal, but nothing else either. For 7 precursors, its temperatures of decomposition were a mean 219 K from the published ones (42% of the absolute temperature; +162 K with its sign), or 120 K (23%; +40 K) if their carbon can become graphite, against 85 K for guessing their median. Many of the published ones are only upper bounds, and one is disputed. On the old cases, which are no test of the changes, it grew the metal in 19 of the 24 that did (RPBE in 4, and rev-vdW-DF2 in 2 if every adsorbate crowds every other), and wrongly in 3 of the 11 that didn't. It was off by 78 K (16%; +58 K) in 18 lowest reported temperatures of growth, against 47 K for guessing, and by 267 K (50%; +255 K) in 8 of decomposition, or 126 K (24%; +37 K) with graphite, against 86 K. Temperatures outside 50 to 650 °C count as those ends, and without graphite 9 of the 15 precursors didn't decompose below 650 °C. Most of the processes that grew the metal burn the ligands of Ru, Rh or Ir, and none confirms the model's growth from a chloride, or of a silicide or an aluminide. The model also missed our pass mark on published processes for Co, Cu, Ni, Pt, W and four nitrides, with no silicide or aluminide among them. They were listed beforehand, but the model was then changed after runs on closely related cycles, and a few weren't calculated. In rev-vdW-DF2 it grew the metal in 13 of 15 that did (7 if every adsorbate crowds every other, and 4 in RPBE), though two of those were only a Cu precursor's own decomposition. The count stayed at 13 until more of nitrogen's steps were added, which made it 14, but that came after these results had been seen, so the gain is no test. It grew the metal in just 2 of 12 more that had been set aside as poorer tests. It grew a conducting nitride in 2 of 10 that did, and only from 450 °C. Of 28 that gave an oxide, another nitride or nothing, it wrongly grew the conductor in 11 (4 with that crowding), and nothing in 14. With O₂ or O₃ as the only co-reactant, all 12 processes of Co, Cu, Ni and W really gave oxides, but it gave the metal in 7. It was off by a mean 122 K (23% of the absolute temperature; +89 K with its sign) in 11 lowest reported temperatures of growth, most of all on the nitrides, against 79 K for guessing their median. In 11 temperatures of decomposition, many only bounds and none on Cu or Ni, it was off by 264 K (51%; +264 K), or 135 K (26%; +84 K) with graphite, against 66 K. Those figures count as 650 °C the 2 that didn't grow below that, and the 7 that didn't decompose (1 with graphite)."], "members": [{"member": "Ti(C6H6)2", "note": "The precursor's carbon has no sink in the model's main runs, so any that stays shuts the face, and limits the growth by assumption. A lack of deposition by the precursor alone, or a window's upper end, is therefore no sign that it's stable. In the other limit, if its carbon can also become graphite with no barrier, which may be too easy, the precursor alone first goes on depositing at 425 °C in rev-vdW-DF2. Only bare C atoms and chains become graphite, so any other fragments can jam the face, and delay that by over 100 K.", "rev-vdW-DF2": 0.0, "r²SCAN+rVV10": 0.0, "optB88-vdW": 0.0, "RPBE": 0.0}, {"member": "Ti(CH3)2Cp2", "note": "Any metal from the precursor by itself grows at this compound face's rates, though it would soon cover the face, so such growth may be false. The precursor's carbon has no sink in the model's main runs, so any that stays shuts the face, and limits the growth by assumption. A lack of deposition by the precursor alone, or a window's upper end, is therefore no sign that it's stable. In the other limit, if its carbon can also become graphite with no barrier, which may be too easy, the precursor alone first goes on depositing at 325 °C in rev-vdW-DF2. Only bare C atoms and chains become graphite, so any other fragments can jam the face, and delay that by over 100 K.", "rev-vdW-DF2": 0.0, "r²SCAN+rVV10": 0.0, "optB88-vdW": 0.0, "RPBE": 0.0}, {"member": "Ti(N(CH3)2)3Cp", "note": "The precursor's carbon has no sink in the model's main runs, so any that stays shuts the face, and limits the growth by assumption. A lack of deposition by the precursor alone, or a window's upper end, is therefore no sign that it's stable. In the other limit, if its carbon can also become graphite with no barrier, which may be too easy, the precursor alone first goes on depositing at 400 °C in rev-vdW-DF2. Only bare C atoms and chains become graphite, so any other fragments can jam the face, and delay that by over 100 K.", "rev-vdW-DF2": 0.0, "r²SCAN+rVV10": 0.0, "optB88-vdW": 0.0, "RPBE": 0.0}, {"member": "Ti(N(CH3)2)4", "note": "Any metal from the precursor by itself grows at this compound face's rates, though it would soon cover the face, so such growth may be false. The precursor's carbon has no sink in the model's main runs, so any that stays shuts the face, and limits the growth by assumption. A lack of deposition by the precursor alone, or a window's upper end, is therefore no sign that it's stable. In the other limit, if its carbon can also become graphite with no barrier, which may be too easy, the precursor alone first goes on depositing at 200 °C in rev-vdW-DF2. Only bare C atoms and chains become graphite, so any other fragments can jam the face, and delay that by over 100 K.", "rev-vdW-DF2": 0.0, "r²SCAN+rVV10": 0.0, "optB88-vdW": 0.0, "RPBE": 0.0}, {"member": "TiBr4", "rev-vdW-DF2": 0.0, "r²SCAN+rVV10": 0.0, "optB88-vdW": 0.0, "RPBE": 0.0}, {"member": "TiCl4", "rev-vdW-DF2": 0.0, "r²SCAN+rVV10": 0.0, "optB88-vdW": 0.0, "RPBE": 0.0}, {"member": "TiCpCl3", "note": "The precursor's carbon has no sink in the model's main runs, so any that stays shuts the face, and limits the growth by assumption. A lack of deposition by the precursor alone, or a window's upper end, is therefore no sign that it's stable. In the other limit, if its carbon can also become graphite with no barrier, which may be too easy, the precursor alone first goes on depositing at 350 °C in rev-vdW-DF2. Only bare C atoms and chains become graphite, so any other fragments can jam the face, and delay that by over 100 K. ", "rev-vdW-DF2": 0.0, "r²SCAN+rVV10": 0.0, "optB88-vdW": 0.0, "RPBE": 0.0}, {"member": "TiI4", "rev-vdW-DF2": 0.0, "r²SCAN+rVV10": 0.0, "optB88-vdW": 0.0, "RPBE": 0.0}], "agreement": {"margin": 25.0, "all methods but RPBE": {"on_each_member's_sign": {"agree": 0, "disagree": 0, "too_close_to_tell": 8}, "on_each_pair's_order": {"agree": 0, "disagree": 0, "too_close_to_tell": 28}}, "all methods": {"on_each_member's_sign": {"agree": 0, "disagree": 0, "too_close_to_tell": 8}, "on_each_pair's_order": {"agree": 0, "disagree": 0, "too_close_to_tell": 28}}, "r²SCAN+rVV10 against rev-vdW-DF2": {"on_each_member's_sign": {"agree": 0, "disagree": 0, "too_close_to_tell": 8}, "on_each_pair's_order": {"agree": 0, "disagree": 0, "too_close_to_tell": 28}, "mean_difference": 0.0, "mean_absolute_difference_as_percent_of_the_mean_size": null, "mean_absolute_difference_in_changes_between_members_as_percent_of_their_mean_size": null}, "optB88-vdW against rev-vdW-DF2": {"on_each_member's_sign": {"agree": 0, "disagree": 0, "too_close_to_tell": 8}, "on_each_pair's_order": {"agree": 0, "disagree": 0, "too_close_to_tell": 28}, "mean_difference": 0.0, "mean_absolute_difference_as_percent_of_the_mean_size": null, "mean_absolute_difference_in_changes_between_members_as_percent_of_their_mean_size": null}, "RPBE against rev-vdW-DF2": {"on_each_member's_sign": {"agree": 0, "disagree": 0, "too_close_to_tell": 8}, "on_each_pair's_order": {"agree": 0, "disagree": 0, "too_close_to_tell": 28}, "mean_difference": 0.0, "mean_absolute_difference_as_percent_of_the_mean_size": null, "mean_absolute_difference_in_changes_between_members_as_percent_of_their_mean_size": null}}}]}